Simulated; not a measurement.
{"material": "P6₃/mmc Re(0001) on Pca2₁ ZrO₂(110)", "family": "metals on semiconductors and insulators", "design": {"substrate": "ZrO2 Pca2_1", "film": "Re", "fit": 1}, "method": "One abrupt interface between two stoichiometric slabs in vacuum, at 0 K, with the film strained to the substrate. Indices are on the axes of each space group's standard setting. Each crystal was relaxed beforehand in r²SCAN+rVV10 in VASP. The learned potential PET-MAD ranked its faces and endings, and with D3 chose the arrangement, and but for magnetic metals and some other magnets set the film's thinning and inner displacements and each slab's far face, which DFT holds as they are. r²SCAN+rVV10 in our DFT code (PAW, 480 eV, dipole correction) relaxed up to 6 Å on each side of the interface, and the same atoms of each slab alone, for up to three pairs of endings. The values are those of the pair with the highest work of separation less the cost of its two cuts, which is the potential's less what the bare slabs gain in DFT. Band edges are those of the unstrained bulk crystals in HSE06, plus any spin–orbit shift from r²SCAN in VASP, lined up by the atoms' potentials in each slab's middle, and followed to the interface along any field there.", "check_against_measurements": {"summary": "The barriers were compared with published measurements on 249 pairs, whatever face was measured and with a pair's two barriers related by its measured gap, and were 0.45 eV off for electrons and 0.53 for holes (root mean square), with the largest misses on wide gaps. Their differences between two substrates under one metal beat predicting none, though for electrons only narrowly without the gaps of over 5 eV, but those between two metals on one substrate didn't: they were 0.44 eV off against 0.38, though 70% of those measured at 0.2 eV or more had the right sign. The works were compared with those of 62 pairs, mostly from liquid drops on ceramics or glass and then raised by 28% (the median by which the solid metals' calculated surface energies exceed their liquids' measured surface tensions), and were 0.76 J/m² too high on average, most of all on nitrides, SiC and diamond, and their differences were worse than predicting none (1.04 against 0.54 J/m²). The dipole is unchecked. Where two metals' barriers were calculated to differ by 0.65 eV or more, the measured difference was typically a third of that, so a ranking of metals is the calculation's, and may not hold in real contacts. The 25 electron barriers that were calculated at 0.6 eV or less, with 1.5 eV or more for holes, were 0.5 eV too low on average. About a fifth of the library was added after this comparison: most of its magnets, ordered alloys and semimetals, every crystal of over 24 atoms, and those with Pr, Nd or a noble gas. Eleven electron barriers with those metals, seven of them Cr's, were then 0.77 eV off, or 0.43 without Cr on BN, which was 2.2 eV too low. Three more were stopped unfinished.", "properties": {"electron barrier": {"bar": "missed, with an error in a change of substrate of 0.63 eV, against a bar of 0.40 and 1.31 for predicting no change", "least_change_taken_as_resolved": "0.65 eV"}, "hole barrier": {"bar": "missed, with an error in a change of substrate of 0.80 eV, against a bar of 0.40 and 1.71 for predicting no change", "least_change_taken_as_resolved": "0.8 eV"}}, "failed": {"a barrier's change between two metals on one substrate": "an error of 0.44 eV, against a bar of 0.40 and 0.38 for predicting no change", "work of separation": "an error in a change of 1.04 J/m², against a bar of 0.45 and 0.54 for predicting no change"}}, "known_limit": "Against measurements of liquid metals on crystals with a gap, this method's works of separation did worse than predicting no change. They are those of ideal, clean faces, and can be many times the measured ones, above all on diamond, SiC and nitrides.", "warnings": ["Nothing tests how far the two crystals would react in time, or whether this interface could be grown. Other faces, endings or oxygen contents can give very different values."], "caution": "Some of these results are doubtful; see the notes after them.", "substrate": {"formula": "ZrO2", "space_group": "Pca2_1", "lattice_lengths_A": [5.272, 5.064, 5.085], "face": "(110)", "cells_in_the_ending": 1, "outer_planes_before_relaxing": "ZrO₃, Zr at 0.4 Å, O at 0.9 Å, O at 1.3 Å", "on_the_relaxed_bare_face": "each element's outermost atom lies at a depth of 0.0 Å for O and 0.4 Å for Zr", "hse06_gap_eV": 5.5, "r2scan_rvv10_gap_without_spin_orbit_coupling_eV": 4.39, "spin_orbit_coupling_included": true, "bare_ionisation_energy_eV": 6.95, "bare_electron_affinity_eV": 1.45}, "film": {"formula": "Re", "space_group": "P6_3/mmc", "lattice_lengths_A": [2.751, 2.751, 4.448], "face": "(0001)", "cells_in_the_ending": 1, "outer_planes_before_relaxing": "Re, Re at 2.2 Å", "note": "The lattice lengths are the unstrained crystal's, and the bare levels the strained film's.", "bare_work_function_eV": 4.95}, "fit": "11 cells of Re(0001) on 2 of ZrO₂(110), with [5-4-10] along [1-10], in 74.3 Å² and 186 atoms; the film is strained by +4.5% and −1.3% in the plane and −1.0% along its normal", "values": {"electron_barrier_eV": 1.79, "hole_barrier_eV": 3.71, "work_of_separation_J_per_m2": 1.99, "shortest_distance_across_A": 2.09, "interface_dipole_eV": 1.71}, "standard_errors": {}, "definitions": {"electron_barrier_eV": "The substrate's conduction edge less the Fermi level.", "hole_barrier_eV": "The Fermi level less the substrate's valence edge.", "work_of_separation_J_per_m2": "The energy to part the interface into two relaxed slabs, with the film still strained.", "shortest_distance_across_A": "The shortest distance between an atom of the substrate and one of the film.", "interface_dipole_eV": "How far joining raises the film's levels against the substrate's, from where a common vacuum level puts them."}, "search": ["the learned potential PET-MAD, with D3's dispersion, relaxed 64 placings of 2 pairs of endings, and has a work of separation of 2.41 J/m² for this one", "ZrO₂ ends, before relaxing and in one cell of its face, in ZrO₃, Zr at 0.4 Å, O at 0.9 Å, O at 1.3 Å", "Re ends, before relaxing and in one cell of its face, in Re, Re at 2.2 Å"], "other_endings": ["in the same DFT with ZrO₂ ending in O, Zr₂O at 0.6 Å, O₂ at 0.9 Å, ZrO₃ at 2.4 Å, which ranks 0.25 J/m² behind: electron barrier 1.63 eV, hole barrier 3.87 eV, dipole +1.76 eV and work of separation 1.88 J/m², with a bare ionisation energy of 7.05 eV for ZrO₂ and Re–O nearest across (its joined cell's furthest atom, of O, moved 0.75 Å; less sure, for the start of a reaction or of mixing)"], "bonding": "shortest distance across 2.09 Å (Re–O, the film's atom first); contacts within 1.17 times their covalent radii and 0.7 Å of both atoms' shortest: Re–O 9.4 per nm² at 2.09–2.27 Å, Re–Zr 5.4 per nm² at 2.77–3.42 Å", "structure": {"cell_A": [[0.0, 7.31, 0.0], [-10.171, 0.0, 0.0], [0.0, 0.0, 43.2]], "symbols": "O O O Zr Zr O O Zr Zr O O O O O O Zr Zr O O Zr Zr O O O O O O Zr Zr O O Zr Zr O O O O O O Zr Zr O O Zr Zr O O O O O O Zr Zr O O Zr Zr O O O O O O Zr Zr O O Zr Zr O O O O O O Zr Zr O O Zr Zr O O O O O O Zr Zr O O Zr Zr O O O O O O Zr Zr O O Zr Zr O O O O O O Zr Zr O O Zr Zr O O O Re Re Re Re Re Re Re Re Re Re Re Re Re Re Re Re Re Re Re Re Re Re Re Re Re Re Re Re Re Re Re Re Re Re Re Re Re Re Re Re Re Re Re Re Re Re Re Re Re Re Re Re Re Re Re Re Re Re Re Re Re Re Re Re Re Re", "substrate_atoms": 120, "positions_from_the_learned_potential_A": [[-3.87, 3.36, 6.68], [-1.64, 0.46, 6.71], [-1.23, 3.26, 6.89], [-5.05, 4.95, 7.13], [-5.15, 1.58, 7.16], [-4.23, 6.87, 7.22], [-1.77, 5.37, 8.04], [-2.53, 3.38, 8.46], [-2.52, 7.21, 8.48], [-3.81, 1.69, 8.79], [-4.31, 4.56, 8.9], [-1.24, 1.62, 8.91], [-3.82, 6.86, 10.28], [-1.82, 3.97, 10.33], [-1.27, 6.76, 10.44], [-5.06, 1.26, 10.59], [-5.1, 5.09, 10.74], [-4.37, 3.1, 11.19], [-1.83, 1.59, 11.65], [-2.53, 6.93, 12.16], [-2.53, 3.4, 12.28], [-3.81, 5.25, 12.41], [-4.38, 0.7, 12.5], [-1.27, 5.11, 12.54], [-3.81, 3.08, 13.95], [-1.83, 0.18, 13.99], [-1.27, 2.94, 14.08], [-5.08, 4.8, 14.21], [-5.08, 1.26, 14.33], [-4.38, 6.6, 14.85], [-1.83, 5.1, 15.3], [-2.53, 3.13, 15.81], [-2.53, 6.9, 15.94], [-3.81, 1.45, 16.06], [-4.38, 4.2, 16.16], [-1.27, 1.31, 16.19], [-3.81, 6.58, 17.61], [-1.83, 3.69, 17.64], [-1.27, 6.45, 17.73], [-5.08, 0.99, 17.86], [-5.08, 4.77, 17.99], [-4.38, 2.8, 18.5], [-1.82, 1.31, 18.95], [-2.52, 6.65, 19.44], [-2.55, 3.12, 19.56], [-3.84, 5.0, 19.68], [-4.29, 0.46, 19.86], [-1.29, 4.83, 19.87], [-3.8, 3.03, 21.4], [-1.73, 7.2, 21.28], [-1.25, 2.65, 21.3], [-5.16, 4.57, 21.41], [-5.1, 0.96, 21.65], [-4.29, 6.19, 22.22], [-1.77, 4.81, 22.75], [-2.42, 2.82, 23.05], [-2.5, 6.71, 23.14], [-3.74, 1.22, 23.14], [-3.93, 3.85, 24.34], [-1.24, 1.16, 23.48], [-8.96, 3.36, 6.68], [-6.73, 0.46, 6.71], [-6.32, 3.26, 6.89], [-10.13, 4.95, 7.13], [-0.07, 1.58, 7.16], [-9.32, 6.87, 7.22], [-6.86, 5.37, 8.04], [-7.62, 3.38, 8.46], [-7.6, 7.21, 8.48], [-8.89, 1.69, 8.79], [-9.4, 4.56, 8.9], [-6.33, 1.62, 8.91], [-8.91, 6.86, 10.28], [-6.91, 3.97, 10.33], [-6.36, 6.76, 10.44], [-10.14, 1.26, 10.59], [-0.02, 5.09, 10.74], [-9.46, 3.1, 11.19], [-6.92, 1.59, 11.65], [-7.62, 6.93, 12.16], [-7.62, 3.4, 12.28], [-8.9, 5.25, 12.41], [-9.46, 0.7, 12.5], [-6.36, 5.11, 12.54], [-8.9, 3.08, 13.95], [-6.92, 0.18, 13.99], [-6.36, 2.94, 14.08], [-10.16, 4.8, 14.21], [-10.16, 1.26, 14.33], [-9.46, 6.6, 14.85], [-6.92, 5.1, 15.3], [-7.62, 3.13, 15.81], [-7.62, 6.9, 15.94], [-8.9, 1.45, 16.06], [-9.46, 4.2, 16.16], [-6.36, 1.31, 16.19], [-8.9, 6.58, 17.61], [-6.92, 3.69, 17.64], [-6.36, 6.45, 17.73], [-10.16, 0.99, 17.86], [-10.16, 4.77, 17.99], [-9.46, 2.8, 18.5], [-6.89, 1.28, 18.98], [-7.64, 6.62, 19.42], [-7.64, 3.06, 19.55], [-8.91, 4.95, 19.73], [-9.41, 0.42, 19.84], [-6.38, 4.78, 19.81], [-8.87, 2.77, 21.27], [-6.8, 7.05, 21.25], [-6.33, 2.61, 21.4], [-10.16, 4.48, 21.53], [-10.11, 0.98, 21.68], [-9.45, 6.27, 22.19], [-6.84, 4.73, 22.66], [-7.65, 2.81, 23.15], [-7.62, 6.59, 23.17], [-8.8, 1.07, 23.37], [-9.54, 3.69, 23.45], [-6.25, 0.8, 23.51], [-5.73, 1.89, 36.52], [-6.95, 2.97, 34.44], [-5.72, 1.88, 32.19], [-6.96, 2.96, 30.01], [-5.68, 1.84, 27.8], [-6.92, 2.98, 25.82], [-7.58, 7.2, 36.52], [-8.8, 0.97, 34.44], [-7.57, 7.2, 32.19], [-8.8, 0.98, 30.01], [-7.59, 7.23, 27.74], [-8.82, 0.98, 25.59], [-6.65, 4.55, 36.52], [-7.87, 5.63, 34.44], [-6.65, 4.54, 32.19], [-7.88, 5.64, 30.02], [-6.63, 4.54, 27.88], [-7.85, 5.56, 25.77], [-0.18, 0.56, 36.52], [-1.4, 1.64, 34.44], [-0.18, 0.55, 32.19], [-1.39, 1.66, 30.01], [-0.18, 0.58, 27.77], [-1.36, 1.52, 25.6], [-9.43, 5.21, 36.52], [-0.48, 6.29, 34.44], [-9.42, 5.2, 32.19], [-0.48, 6.31, 30.02], [-9.44, 5.19, 27.85], [-0.43, 6.25, 25.76], [-8.5, 2.55, 36.52], [-9.72, 3.63, 34.44], [-8.5, 2.55, 32.19], [-9.74, 3.63, 30.02], [-8.56, 2.56, 27.76], [-9.71, 3.7, 25.49], [-2.96, 1.22, 36.52], [-4.17, 2.3, 34.44], [-2.95, 1.22, 32.19], [-4.17, 2.32, 30.02], [-2.93, 1.25, 27.8], [-4.19, 2.23, 25.63], [-2.03, 5.87, 36.52], [-3.25, 6.95, 34.44], [-2.03, 5.87, 32.19], [-3.25, 6.97, 30.01], [-2.02, 5.85, 27.81], [-3.3, 6.96, 25.82], [-1.11, 3.22, 36.52], [-2.33, 4.3, 34.44], [-1.1, 3.21, 32.19], [-2.32, 4.28, 30.0], [-1.09, 3.21, 27.66], [-2.27, 4.37, 25.59], [-4.8, 6.54, 36.52], [-6.02, 0.31, 34.44], [-4.8, 6.53, 32.19], [-6.03, 0.31, 30.03], [-4.84, 6.54, 27.82], [-6.03, 0.34, 25.58], [-3.88, 3.88, 36.52], [-5.1, 4.96, 34.44], [-3.88, 3.88, 32.19], [-5.08, 4.96, 30.03], [-3.87, 3.87, 27.72], [-5.16, 4.99, 25.62]], "relaxed_positions_A": [[-3.87, 3.36, 6.68], [-1.64, 0.46, 6.71], [-1.23, 3.26, 6.89], [-5.05, 4.95, 7.13], [-5.15, 1.58, 7.16], [-4.23, 6.87, 7.22], [-1.77, 5.37, 8.04], [-2.53, 3.38, 8.46], [-2.52, 7.21, 8.48], [-3.81, 1.69, 8.79], [-4.31, 4.56, 8.9], [-1.24, 1.62, 8.91], [-3.82, 6.86, 10.28], [-1.82, 3.97, 10.33], [-1.27, 6.76, 10.44], [-5.06, 1.26, 10.59], [-5.1, 5.09, 10.74], [-4.37, 3.1, 11.19], [-1.83, 1.59, 11.65], [-2.53, 6.93, 12.16], [-2.53, 3.4, 12.28], [-3.81, 5.25, 12.41], [-4.38, 0.7, 12.5], [-1.27, 5.11, 12.54], [-3.81, 3.08, 13.95], [-1.83, 0.18, 13.99], [-1.27, 2.94, 14.08], [-5.08, 4.8, 14.21], [-5.08, 1.26, 14.33], [-4.38, 6.6, 14.85], [-1.83, 5.1, 15.3], [-2.53, 3.13, 15.81], [-2.53, 6.9, 15.94], [-3.81, 1.45, 16.06], [-4.38, 4.2, 16.16], [-1.27, 1.31, 16.19], [-3.81, 6.58, 17.61], [-1.83, 3.69, 17.64], [-1.27, 6.45, 17.73], [-5.08, 0.99, 17.86], [-5.08, 4.77, 17.99], [-4.38, 2.8, 18.5], [-1.83, 1.31, 18.93], [-2.52, 6.66, 19.46], [-2.55, 3.12, 19.6], [-3.83, 5.0, 19.66], [-4.3, 0.46, 19.85], [-1.28, 4.82, 19.87], [-3.8, 3.05, 21.39], [-1.71, 7.17, 21.28], [-1.25, 2.62, 21.3], [-5.18, 4.57, 21.42], [-5.12, 0.97, 21.66], [-4.29, 6.18, 22.21], [-1.76, 4.8, 22.75], [-2.42, 2.79, 23.07], [-2.52, 6.7, 23.16], [-3.7, 1.17, 23.07], [-3.87, 3.83, 24.36], [-1.21, 1.14, 23.49], [-8.96, 3.36, 6.68], [-6.73, 0.46, 6.71], [-6.32, 3.26, 6.89], [-10.13, 4.95, 7.13], [-0.07, 1.58, 7.16], [-9.32, 6.87, 7.22], [-6.86, 5.37, 8.04], [-7.62, 3.38, 8.46], [-7.6, 7.21, 8.48], [-8.89, 1.69, 8.79], [-9.4, 4.56, 8.9], [-6.33, 1.62, 8.91], [-8.91, 6.86, 10.28], [-6.91, 3.97, 10.33], [-6.36, 6.76, 10.44], [-10.14, 1.26, 10.59], [-0.02, 5.09, 10.74], [-9.46, 3.1, 11.19], [-6.92, 1.59, 11.65], [-7.62, 6.93, 12.16], [-7.62, 3.4, 12.28], [-8.9, 5.25, 12.41], [-9.46, 0.7, 12.5], [-6.36, 5.11, 12.54], [-8.9, 3.08, 13.95], [-6.92, 0.18, 13.99], [-6.36, 2.94, 14.08], [-10.16, 4.8, 14.21], [-10.16, 1.26, 14.33], [-9.46, 6.6, 14.85], [-6.92, 5.1, 15.3], [-7.62, 3.13, 15.81], [-7.62, 6.9, 15.94], [-8.9, 1.45, 16.06], [-9.46, 4.2, 16.16], [-6.36, 1.31, 16.19], [-8.9, 6.58, 17.61], [-6.92, 3.69, 17.64], [-6.36, 6.45, 17.73], [-10.16, 0.99, 17.86], [-10.16, 4.77, 17.99], [-9.46, 2.8, 18.5], [-6.9, 1.28, 18.95], [-7.65, 6.63, 19.44], [-7.64, 3.06, 19.58], [-8.91, 4.95, 19.72], [-9.42, 0.43, 19.83], [-6.38, 4.79, 19.8], [-8.88, 2.77, 21.27], [-6.82, 7.06, 21.25], [-6.34, 2.62, 21.39], [-10.17, 4.48, 21.56], [-10.1, 0.97, 21.71], [-9.44, 6.27, 22.19], [-6.86, 4.74, 22.63], [-7.67, 2.84, 23.19], [-7.61, 6.6, 23.21], [-8.79, 1.08, 23.37], [-9.53, 3.71, 23.47], [-6.23, 0.8, 23.51], [-5.69, 1.9, 36.55], [-6.91, 2.98, 34.47], [-5.68, 1.89, 32.22], [-6.91, 2.95, 30.08], [-5.67, 1.86, 27.84], [-6.85, 3.0, 25.82], [-7.54, 7.21, 36.55], [-8.75, 0.99, 34.47], [-7.53, 7.21, 32.22], [-8.75, 0.96, 30.07], [-7.56, 7.26, 27.77], [-8.78, 1.0, 25.64], [-6.61, 4.56, 36.55], [-7.83, 5.64, 34.47], [-6.61, 4.55, 32.22], [-7.82, 5.62, 30.08], [-6.58, 4.56, 27.86], [-7.78, 5.59, 25.81], [-0.14, 0.57, 36.55], [-1.36, 1.65, 34.47], [-0.13, 0.56, 32.22], [-1.34, 1.62, 30.09], [-0.13, 0.6, 27.8], [-1.33, 1.55, 25.63], [-9.38, 5.22, 36.55], [-0.43, 6.3, 34.47], [-9.38, 5.22, 32.22], [-0.43, 6.28, 30.09], [-9.39, 5.21, 27.85], [-0.39, 6.26, 25.8], [-8.46, 2.56, 36.55], [-9.68, 3.64, 34.47], [-8.46, 2.56, 32.22], [-9.68, 3.61, 30.08], [-8.5, 2.59, 27.75], [-9.67, 3.7, 25.56], [-2.91, 1.23, 36.55], [-4.13, 2.31, 34.47], [-2.91, 1.23, 32.22], [-4.12, 2.3, 30.09], [-2.88, 1.26, 27.82], [-4.14, 2.25, 25.72], [-1.99, 5.89, 36.55], [-3.21, 6.97, 34.47], [-1.98, 5.88, 32.22], [-3.2, 6.94, 30.07], [-1.99, 5.87, 27.82], [-3.27, 6.98, 25.84], [-1.06, 3.23, 36.55], [-2.28, 4.31, 34.47], [-1.06, 3.22, 32.22], [-2.26, 4.28, 30.07], [-1.05, 3.22, 27.71], [-2.22, 4.36, 25.64], [-4.76, 6.55, 36.55], [-5.98, 0.32, 34.47], [-4.76, 6.55, 32.22], [-5.98, 0.29, 30.09], [-4.8, 6.55, 27.83], [-5.99, 0.38, 25.62], [-3.84, 3.89, 36.55], [-5.06, 4.97, 34.47], [-3.83, 3.89, 32.22], [-5.03, 4.93, 30.08], [-3.83, 3.89, 27.75], [-5.1, 4.98, 25.66]], "largest_force_eV_per_A": 0.023}, "notes_on_the_results": {"warnings": ["The crystals have begun to react or mix, and the values include that. These atoms have lost at least half of their shortest bonds to their own crystal, and are bonded to the other: 1 O of ZrO₂ (from Zr to Re)."]}, "run_times": ["structure search with the learned potential PET-MAD and D3 (186 atoms): 690 s on 16 vCPUs (AMD EPYC).", "r²SCAN+rVV10 potentials and edges of a bulk crystal in our DFT code (12 atoms): 8 s on 16 vCPUs (Intel Xeon).", "HSE06 band edges of a bulk crystal in our DFT code (12 atoms): 8 s on 16 vCPUs (AMD EPYC).", "r²SCAN+rVV10 relaxation of a slab in our DFT code, 5 runs (66 to 186 atoms): 49 to 731 s each on 16 vCPUs (AMD EPYC).", "r²SCAN+rVV10 single point of a slab in our DFT code, 2 runs (186 atoms): 188 to 214 s each on 60 vCPUs (AMD EPYC).", "r²SCAN+rVV10 single point of a slab in our DFT code, 3 runs (66 to 120 atoms): 58 to 137 s each on 16 vCPUs (AMD EPYC, Intel Xeon)."]}